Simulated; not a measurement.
{"material": "P-62m CaAgAs(10-10) on P-3m1 Ag₂BaS₂(0001)", "family": "junctions of semiconductors and insulators", "design": {"substrate": "Ag2BaS2", "film": "CaAgAs", "fit": 1}, "method": "One abrupt interface between two stoichiometric slabs in vacuum, at 0 K, with the film strained to the substrate. Indices are on the axes of each space group's standard setting. Each crystal was relaxed beforehand in r²SCAN+rVV10 in VASP. The learned potential PET-MAD ranked its faces and endings, and with D3 chose the arrangement, and but for magnetic metals and some other magnets set the film's thinning and inner displacements and each slab's far face, which DFT holds as they are. r²SCAN+rVV10 in our DFT code (PAW, 480 eV, dipole correction) relaxed up to 6 Å on each side of the interface, and the same atoms of each slab alone, for up to three pairs of endings. The values are those of the pair with the highest work of separation less the cost of its two cuts, which is the potential's less what the bare slabs gain in DFT. Band edges are those of the unstrained bulk crystals in HSE06, plus any spin–orbit shift, lined up by the atoms' potentials in each slab's middle, and followed to the interface along any field there. The spin–orbit shifts of CaAgAs are HSE06's own, on that build. They're how far the whole zone's edges move, against the mean potential, when the coupling is turned on. The spin–orbit shifts of Ag₂BaS₂ are from r²SCAN in VASP.", "check_against_measurements": {"summary": "The valence offsets were compared with published measurements on 103 pairs, whatever face was measured, and the conduction offsets on 40, many of them derived from measured gaps. They were 0.91 and 0.93 eV off (root mean square). Half of the valence offsets were within 0.38 eV, but 19 missed by over 1 eV, and the worst by 3.9 eV. Sorted afterwards, those with a face that is said to be made neutral by a partly filled plane, or with a warning of a field, did no better than predicting no change, and those with a gap of over 6 eV were about 1.2 eV off. The work and the dipole are unchecked. About a fifth of the library was added after this comparison: most of its magnets, ordered alloys and semimetals, every crystal of over 24 atoms, and those with Pr, Nd or a noble gas.", "properties": {"valence offset": {"bar": "missed, with a mean error in a change of 0.92 eV, against a bar of 0.35 and 1.76 for predicting no change", "least_change_taken_as_resolved": "0.95 eV"}, "conduction offset": {"bar": "missed, with a mean error in a change of 0.70 eV, against a bar of 0.35 and 1.42 for predicting no change", "least_change_taken_as_resolved": "0.95 eV"}}}, "warnings": ["Nothing tests how far the two crystals would react in time, or whether this interface could be grown. Other faces, endings or oxygen contents can give very different values."], "caution": "Some of these results are doubtful; see the notes after them.", "substrate": {"formula": "Ag2BaS2", "space_group": "P-3m1", "lattice_lengths_A": [4.353, 4.353, 7.203], "face": "(0001)", "cells_in_the_ending": 1, "outer_planes_before_relaxing": "Ag, S at 0.9 Å, Ba at 2.7 Å", "on_the_relaxed_bare_face": "each element's outermost atom lies at a depth of 0.0 Å for Ag, 0.5 Å for S and 2.4 Å for Ba", "hse06_gap_eV": 1.99, "r2scan_rvv10_gap_without_spin_orbit_coupling_eV": 1.36, "spin_orbit_coupling_included": true, "bare_ionisation_energy_eV": 5.6, "bare_electron_affinity_eV": 3.61}, "film": {"formula": "CaAgAs", "space_group": "P-62m", "lattice_lengths_A": [7.18, 7.18, 4.264], "face": "(10-10)", "cells_in_the_ending": 1, "outer_planes_before_relaxing": "Ca, As at 0.5 Å, Ag at 1.0 Å, CaAgAs at 2.6 Å", "on_the_relaxed_bare_face": "each element's outermost atom lies at a depth of 0.0 Å for Ca, 0.4 Å for As and 1.1 Å for Ag", "note": "The lattice lengths are the unstrained crystal's, and the bare levels the strained film's.", "hse06_gap_eV": 0.06, "r2scan_rvv10_gap_without_spin_orbit_coupling_eV": 0.1, "spin_orbit_coupling_included": true, "bare_ionisation_energy_eV": 2.69, "bare_electron_affinity_eV": 2.63}, "fit": "1 cell of CaAgAs(10-10) on 2 of Ag₂BaS₂(0001), with [0001] along [11-20], in 32.8 Å² and 76 atoms; the film is strained by +5.0% and +2.1% in the plane and −2.1% along its normal", "values": {"valence_offset_eV": 1.5, "conduction_offset_eV": -0.43, "work_of_separation_J_per_m2": 1.39, "shortest_distance_across_A": 2.67, "interface_dipole_eV": -1.44, "alignment": "straddling (type I), with the lower conduction edge in CaAgAs and the higher valence edge in CaAgAs"}, "standard_errors": {"work_of_separation_J_per_m2": 0.02, "valence_offset_eV": 0.08, "conduction_offset_eV": 0.08, "interface_dipole_eV": 0.22, "shortest_distance_across_A": 0.01}, "definitions": {"valence_offset_eV": "The film's valence edge less the substrate's.", "conduction_offset_eV": "The film's conduction edge less the substrate's.", "work_of_separation_J_per_m2": "The energy to part the interface into two relaxed slabs, with the film still strained.", "shortest_distance_across_A": "The shortest distance between an atom of the substrate and one of the film.", "interface_dipole_eV": "How far joining raises the film's levels against the substrate's, from where a common vacuum level puts them.", "standard_errors": "Rough allowances for tied endings, a field in a slab, charge in r²SCAN's bands or a semimetal's gap on the k-mesh. They aren't statistical, and leave out the method's own error."}, "search": ["the learned potential PET-MAD, with D3's dispersion, relaxed 48 placings of 3 pairs of endings, and has a work of separation of 1.40 J/m² for this one", "Ag₂BaS₂ ends, before relaxing and in one cell of its face, in Ag, S at 0.9 Å, Ba at 2.7 Å", "CaAgAs ends, before relaxing and in one cell of its face, in Ca, As at 0.5 Å, Ag at 1.0 Å, CaAgAs at 2.6 Å"], "other_endings": ["in the same DFT with CaAgAs ending in CaAgAs, Ag at 1.6 Å, As at 2.1 Å, Ca at 2.6 Å, which ranks 0.02 J/m² behind: valence offset +1.34 eV, conduction offset −0.58 eV, dipole −1.00 eV and work of separation 1.35 J/m², with a bare ionisation energy of 3.25 eV for CaAgAs and Ca–S nearest across (its joined cell's furthest atom, of Ag, moved 0.96 Å)", "in the same DFT with CaAgAs ending in Ag, As at 0.5 Å, Ca at 1.0 Å, Ca at 2.1 Å, which ranks 0.07 J/m² behind: valence offset +1.63 eV, conduction offset −0.29 eV, dipole −0.29 eV and work of separation 1.31 J/m², with a bare ionisation energy of 3.69 eV for CaAgAs and Ag–S nearest across (its joined cell's furthest atom, of Ag, moved 0.63 Å)", "another pair of endings ties with the first, in this ranking or in the potential's alone, so its values could have come first"], "bonding": "shortest distance across 2.67 Å (As–Ag, the film's atom first); contacts within 1.17 times their covalent radii and 0.7 Å of both atoms' shortest: As–Ag 9.1 per nm² at 2.67–2.76 Å, Ca–S 6.1 per nm² at 2.90 Å, Ag–Ag 6.1 per nm² at 2.95 Å, Ca–Ag 6.1 per nm² at 3.03–3.39 Å", "structure": {"cell_A": [[4.353, 0.0, 0.0], [0.0, 7.539, 0.0], [0.0, 0.0, 64.8]], "symbols": "Ag S Ba S Ag Ag S Ba S Ag Ag S Ba S Ag Ag S Ba S Ag Ag S Ba S Ag Ag S Ba S Ag Ag S Ba S Ag Ag S Ba S Ag Ca As Ag Ca Ag As Ag As Ca Ca As Ag Ca Ag As Ag As Ca Ca As Ag Ca Ag As Ag As Ca Ca As Ag Ca Ag As Ag As Ca", "substrate_atoms": 40, "positions_from_the_learned_potential_A": [[2.18, 1.26, 6.55], [0.0, 2.51, 7.02], [0.0, 0.0, 8.95], [2.18, 1.26, 10.79], [0.0, 2.51, 11.68], [2.18, 1.26, 13.46], [0.0, 2.51, 14.32], [0.0, 0.0, 16.17], [2.18, 1.26, 18.01], [0.0, 2.51, 18.88], [2.18, 1.26, 20.66], [0.0, 2.51, 21.53], [0.0, 0.0, 23.37], [2.18, 1.26, 25.21], [0.0, 2.51, 26.08], [2.18, 1.26, 27.86], [4.35, 2.52, 28.71], [4.35, 0.05, 30.57], [2.18, 1.28, 32.66], [0.01, 5.15, 34.79], [0.0, 5.02, 6.55], [2.18, 6.28, 7.02], [2.18, 3.77, 8.95], [0.0, 5.02, 10.79], [2.18, 6.28, 11.68], [0.0, 5.03, 13.46], [2.18, 6.28, 14.32], [2.18, 3.77, 16.17], [0.0, 5.03, 18.01], [2.18, 6.28, 18.88], [0.0, 5.03, 20.66], [2.18, 6.28, 21.53], [2.18, 3.77, 23.37], [0.0, 5.03, 25.21], [2.18, 6.28, 26.08], [0.0, 5.03, 27.86], [2.18, 6.28, 28.77], [2.17, 3.7, 30.6], [0.0, 5.03, 32.25], [2.18, 6.26, 33.1], [0.01, 4.71, 58.25], [2.18, 2.93, 57.87], [2.18, 0.34, 57.14], [0.01, 2.18, 55.88], [2.19, 4.71, 55.81], [0.01, 6.61, 55.97], [2.19, 7.44, 54.33], [2.19, 2.8, 53.81], [0.01, 4.99, 53.35], [0.01, 1.22, 52.32], [2.19, 6.58, 51.81], [2.19, 3.7, 51.3], [0.01, 5.92, 49.79], [2.19, 0.96, 49.79], [0.01, 2.83, 49.79], [2.19, 3.7, 48.27], [2.19, 6.58, 47.77], [0.01, 1.22, 47.25], [0.01, 4.99, 46.23], [2.19, 2.81, 45.72], [2.19, 7.47, 45.21], [0.01, 2.15, 43.7], [2.19, 4.73, 43.69], [0.01, 6.6, 43.69], [2.19, 7.47, 42.18], [2.19, 2.81, 41.67], [0.01, 4.99, 41.16], [0.01, 1.23, 40.13], [2.19, 6.58, 39.68], [2.19, 3.65, 39.14], [0.01, 5.95, 37.7], [2.2, 0.98, 37.58], [0.01, 2.73, 37.45], [2.19, 3.88, 36.29], [2.18, 6.54, 35.75], [0.0, 1.04, 34.57]], "relaxed_positions_A": [[2.18, 1.26, 6.55], [0.0, 2.51, 7.02], [0.0, 0.0, 8.95], [2.18, 1.26, 10.79], [0.0, 2.51, 11.68], [2.18, 1.26, 13.46], [0.0, 2.51, 14.32], [0.0, 0.0, 16.17], [2.18, 1.26, 18.01], [0.0, 2.51, 18.88], [2.18, 1.26, 20.66], [0.0, 2.51, 21.53], [0.0, 0.0, 23.37], [2.18, 1.26, 25.21], [0.0, 2.51, 26.08], [2.18, 1.26, 27.86], [4.35, 2.52, 28.71], [4.35, 0.04, 30.55], [2.18, 1.27, 32.66], [0.01, 5.16, 34.77], [0.0, 5.02, 6.55], [2.18, 6.28, 7.02], [2.18, 3.77, 8.95], [0.0, 5.02, 10.79], [2.18, 6.28, 11.68], [0.0, 5.03, 13.46], [2.18, 6.28, 14.32], [2.18, 3.77, 16.17], [0.0, 5.03, 18.01], [2.18, 6.28, 18.88], [0.0, 5.03, 20.66], [2.18, 6.28, 21.53], [2.18, 3.77, 23.37], [0.0, 5.03, 25.21], [2.18, 6.28, 26.08], [0.0, 5.03, 27.86], [2.18, 6.28, 28.75], [2.18, 3.72, 30.59], [0.0, 5.04, 32.25], [2.18, 6.25, 33.11], [0.01, 4.74, 58.28], [2.18, 2.95, 57.9], [2.18, 0.37, 57.17], [0.0, 2.2, 55.91], [2.18, 4.74, 55.84], [0.01, 6.63, 56.0], [2.19, 7.46, 54.36], [2.18, 2.82, 53.84], [0.01, 5.01, 53.37], [0.01, 1.25, 52.34], [2.18, 6.6, 51.84], [2.19, 3.72, 51.33], [0.01, 5.94, 49.82], [2.18, 0.99, 49.81], [0.01, 2.85, 49.81], [2.18, 3.73, 48.3], [2.19, 6.6, 47.79], [0.01, 1.24, 47.28], [0.01, 5.02, 46.25], [2.18, 2.83, 45.75], [2.19, 7.49, 45.24], [0.01, 2.17, 43.72], [2.18, 4.76, 43.72], [0.01, 6.62, 43.72], [2.18, 7.5, 42.21], [2.19, 2.83, 41.7], [0.01, 5.01, 41.19], [0.01, 1.23, 40.12], [2.18, 6.58, 39.69], [2.19, 3.65, 39.16], [0.01, 5.93, 37.7], [2.19, 0.98, 37.58], [0.01, 2.73, 37.45], [2.19, 3.88, 36.3], [2.18, 6.53, 35.77], [0.0, 1.0, 34.56]], "largest_force_eV_per_A": 0.022}, "notes_on_the_results": {"warnings": ["In the slab of CaAgAs, the elements' potentials have shifted from the bulk's by amounts that differ by 0.36 eV, and their mean places its edges.", "The joined cell has rearranged, moving an atom of Ag in Ag₂BaS₂ by 3.0 Å, and another search could end elsewhere.", "The crystals have begun to react or mix, and the values include that. These atoms have lost at least half of their shortest bonds to their own crystal, and are bonded to the other: 1 S of Ag₂BaS₂ (from Ag to Ca) and 1 Ag of Ag₂BaS₂ (from S to As).", "The comparison with measurements had no search of the whole zone, and took every spin–orbit shift from r²SCAN, so it doesn't test how the edges of CaAgAs are found here."]}, "run_times": ["structure search with the learned potential PET-MAD and D3 (76 atoms): 178 s on 16 vCPUs (AMD EPYC).", "r²SCAN+rVV10 potentials and edges of a bulk crystal in our DFT code, 2 runs (5 to 9 atoms): 6 s each on 16 vCPUs (AMD EPYC).", "HSE06 band edges of a bulk crystal in our DFT code, 2 runs (5 to 9 atoms): 7 to 12 s each on 16 vCPUs (AMD EPYC).", "r²SCAN+rVV10 relaxation of a slab in our DFT code, 7 runs (36 to 76 atoms): 29 to 128 s each on 16 vCPUs (AMD EPYC, Intel Xeon).", "r²SCAN+rVV10 single point of a slab in our DFT code, 7 runs (36 to 76 atoms): 29 to 152 s each on 16 vCPUs (AMD EPYC, Intel Xeon).", "HSE06 band edges of Ag₂BaS₂, at listed points and over the zone, in our DFT code (5 atoms): 13 s on 16 vCPUs (Intel Xeon).", "HSE06 band edges of CaAgAs, at listed points and over the zone, in our DFT code (9 atoms): 65 s on 16 vCPUs (Intel Xeon).", "HSE06 band edges of CaAgAs over the zone, without and with spin–orbit coupling, each started from r²SCAN, in our DFT code (9 atoms): 1,268 s on 16 vCPUs (Intel Xeon)."]}